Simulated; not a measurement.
{"formula": "Ba3AgBiO6", "space_group": "R-3c", "property": "surface energy and band edges", "of": {"face": "(1 0 -1 1)", "termination": "half a plane of Bi, with O at 0.42 Å beneath it as cut"}, "method": {"name": "r²SCAN on a slab", "program": "dft"}, "notes": ["The cut leaves half of one plane on each side, and a face that ends in a whole plane can have very different values.", "The cut breaks 15.1 Ba–O (2.66 to 2.83 Å), 5.7 Bi–O (2.13 Å) and 3.8 Ag–O (2.55 Å) bonds per nm², for the two new faces together.", "The slab is bare and stoichiometric. A learned potential (PET-OMat) chose its cut and starting positions, from which r²SCAN relaxed it, with its middle held.", "The values leave out spin–orbit coupling.", "The remaining notes are on the crystal's structure and ground state.", "r²SCAN puts Cu's and Ag's filled d levels too high, so such a compound's gap is typically 0.8 to 1.5 eV too narrow, and can close."], "caution": "Some of these results are doubtful; see the notes after them.", "structure": {"cell": {"a": 10.37, "c": 12.42}, "sites": [["Ag", "6a", 0, 0, 0.25], ["Ba", "18e", 0.348, 0, 0.25], ["Bi", "6b", 0, 0, 0], ["O", "36f", 0.02, 0.1765, 0.4009]], "relaxed_in": "r²SCAN", "starting_structure": "a guess, made by putting other elements into another crystal's structure, and relaxing or resizing it with learned potentials", "slab": {"atoms": 132, "thickness_A": 21.8, "surface_cell": {"a": 7.28, "b": 14.56, "gamma": 89.2}}}, "values": {"surface_energy_J_per_m2": null, "ionisation_energy_eV": null, "electron_affinity_eV": null}, "ground_state": {"method": "r²SCAN", "program": "dft", "energy_above_hull_meV_per_atom": 0, "magnetic_order": "none"}, "notes_on_the_results": {"notes": ["More than 3.5 Å below the face, neighbouring atoms move 0.5 Å against each other as the slab relaxes, so it may no longer be a piece of this crystal. So its figures are unreliable, and none is given as a value."], "on_the_method": {"known_error": "None applies, since it gives no value."}}, "run_times": {"this_property": ["The learned potential PET-OMat, first guess at the structure, which DFT may not use (22 atoms): 10 s on 4 vCPUs (AMD EPYC).", "The learned potential PET-OMat, screening and relaxations of candidate slabs, 3 runs (at most 128 atoms): from 1.7 min (1 face) to 4.8 min (12 faces) on 16 vCPUs, summing to 9.2 min.", "r²SCAN relaxation in a fixed cell, 6 runs (cell with vacuum): from 29 s (44 atoms, 6 k-points, 9 steps) to 4.1 min (132 atoms, 6 k-points, 8 steps) on 16 vCPUs, summing to 8.4 min.", "r²SCAN single point, 16 runs: from 14 s (44 atoms, 6 k-points, cell with vacuum) to 7.0 min (66 atoms, 48 k-points, cell with vacuum) on 16 vCPUs, summing to 23 min.", "r²SCAN single point, 5 runs: from 37 s (22 atoms, 36 k-points) to 94 s (22 atoms, 84 k-points) on 4 vCPUs (Intel Xeon), summing to 4.5 min.", "r²SCAN single point with band energies, 3 runs (cell with vacuum): from 34 s (66 atoms, 6 k-points, bands at 17 k-points) to 6.0 min (132 atoms, 6 k-points, bands at 17 k-points) on 16 vCPUs, summing to 9.4 min.", "r²SCAN single point with band energies, 2 runs (22 atoms, bands at 1 k-point): 17 s (3×3×3 k-mesh) and 20 s (32 k-points) on 4 vCPUs (Intel Xeon).", "HSE06 single point (22 atoms, 32 k-points): 30 s on 16 vCPUs (AMD EPYC).", "HSE06 single point, 2 runs (44 atoms, cell with vacuum): 92 s (6 k-points) and 3.0 min (4 k-points) on 16 vCPUs.", "Together these used 15 vCPU-hours.", "These runs were for 6 cuts of its faces together."]}}